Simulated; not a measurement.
{"series": "The size of Ni on a site of Si in crystals with a gap, at the charge +1", "what_changes": "the host", "about": "These values are gathered from the members' own records, and the series may have further members that aren't given here. A pair of members is compared in the methods that have both. The methods disagree on it if two put it in opposite orders, each by more than any stated margin, and it's otherwise too close to tell if one is within that margin. Signs are counted likewise. A percentage is null where the mean size is within the margin. Agreement between methods doesn't show that they're right.", "quantities": [{"quantity": "the relaxation volume with the Fermi level tied to the conduction band's edge, in Å³", "methods_and_checks": ["Plane-wave PAW DFT, from supercells' stresses, with each method on its own lattice. Against measurements, and as a share of their mean size, HSE06 missed the volumes of 12 dopants in Si, Ge, GaAs and diamond by 20% on average, the pressure shifts of 16 levels in Si, Ge, GaAs and InP by 19%, and the traceless dipoles of 6 defects in Si and diamond by 26%, with every clear sign right. Most of those levels' shifts are largely the band's own. No other host was checked, and so no oxide or nitride."], "members": [{"member": "3C-SiC", "HSE06": 0.2, "DD-r²SCAN": 0.4, "r²SCAN": 0.3}, {"member": "SiGe ordered as zinc blende", "HSE06": -7.0, "DD-r²SCAN": -7.1, "r²SCAN": -7.3}, {"member": "silicon", "HSE06": -9.5, "DD-r²SCAN": -9.4, "r²SCAN": -9.4}], "agreement": {"margin": 0.7, "all methods": {"on_each_member's_sign": {"agree": 2, "disagree": 0, "too_close_to_tell": 1}, "on_each_pair's_order": {"agree": 3, "disagree": 0}}, "DD-r²SCAN against HSE06": {"on_each_member's_sign": {"agree": 2, "disagree": 0, "too_close_to_tell": 1}, "on_each_pair's_order": {"agree": 3, "disagree": 0}, "mean_difference": 0.0667, "mean_absolute_difference_as_percent_of_the_mean_size": 2.4, "mean_absolute_difference_in_changes_between_members_as_percent_of_their_mean_size": 3.1}, "r²SCAN against HSE06": {"on_each_member's_sign": {"agree": 2, "disagree": 0, "too_close_to_tell": 1}, "on_each_pair's_order": {"agree": 3, "disagree": 0}, "mean_difference": -0.0333, "mean_absolute_difference_as_percent_of_the_mean_size": 3.0, "mean_absolute_difference_in_changes_between_members_as_percent_of_their_mean_size": 4.1}}}]}